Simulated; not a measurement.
{"series": "Interstitials at the quadruple Shockley stacking fault (4,4) on (0 0 0 1) in 4H-SiC", "what_changes": "the guest", "about": "These values are gathered from the members' own records, and the series may have further members that aren't given here. A pair of members is compared in the methods that have both. The methods disagree on it if two put it in opposite orders, each by more than any stated margin, and it's otherwise too close to tell if one is within that margin. Signs are counted likewise. A percentage is null where the mean size is within the margin. Agreement between methods doesn't show that they're right.", "quantities": [{"quantity": "the segregation energy on the lowest site found near the fault's middle, in eV", "methods_and_checks": [{"for": ["interstitial H, at a charge of +1", "interstitial Li, at a charge of +1", "interstitial Na, at a charge of +1", "interstitial Cu, at a charge of +1"], "about": "Each energy is against a site far from the fault, and is negative where the fault binds the guest. The fault is polar: in r²SCAN an electron's potential energy steps by −0.251 eV across it, as the height rises towards the cation face. So a positive guest lies 0.251 eV higher anywhere above the fault, until free carriers screen the step. Its energies are shifted to count from the crystal on the other side, with the repeated cell's own field taken out. Every method takes r²SCAN's step, so they agree more than they otherwise would. r²SCAN relaxed a member in VASP 6.6.1, with plane waves and PAW, and any other functional is a single point on that structure, scaled to its own volume but for HSE06, which had one k-point and adds r²SCAN's change from that to its mesh. No segregation energy has been checked against a measurement. Any checks and tests that are quoted were made in another program, our DFT code, on like cells. On 33 cases in semiconductors, the two programs' segregation energies differed on average by 0.005 eV (2%) in r²SCAN and 0.004 (2%) in HSE06, and at most by 0.04 of 1.5 eV."}, {"for": ["interstitial He, neutral"], "about": "Each energy is against a site far from the fault, and is negative where the fault binds the guest. r²SCAN relaxed a member in VASP 6.6.1, with plane waves and PAW, and any other functional is a single point on that structure, scaled to its own volume but for HSE06, which had one k-point and adds r²SCAN's change from that to its mesh. No segregation energy has been checked against a measurement. Any checks and tests that are quoted were made in another program, our DFT code, on like cells. On 33 cases in semiconductors, the two programs' segregation energies differed on average by 0.005 eV (2%) in r²SCAN and 0.004 (2%) in HSE06, and at most by 0.04 of 1.5 eV."}], "members": [{"member": "interstitial H, at a charge of +1", "note": "A relaxation ended before it had converged. The lowest is the outermost on the polar step's low side, so its energy is probably a part of that step, and would fall towards zero farther out.", "r2SCAN": 0.074, "HSE06": 0.074, "PBEsol": 0.067}, {"member": "interstitial He, neutral", "r2SCAN": -0.004, "HSE06": -0.004, "PBEsol": -0.004}, {"member": "interstitial Li, at a charge of +1", "note": "The lowest is the outermost on the polar step's low side, so its energy is probably a part of that step, and would fall towards zero farther out.", "r2SCAN": 0.066, "HSE06": 0.065, "PBEsol": 0.063}, {"member": "interstitial Na, at a charge of +1", "r2SCAN": 0.125, "HSE06": 0.126, "PBEsol": 0.125}, {"member": "interstitial Cu, at a charge of +1", "note": "The lowest is the outermost on the polar step's low side, so its energy is probably a part of that step, and would fall towards zero farther out.", "r2SCAN": 0.05, "HSE06": 0.051, "PBEsol": 0.046}], "agreement": {"margin": 0.01, "all methods": {"on_each_member's_sign": {"agree": 4, "disagree": 0, "too_close_to_tell": 1}, "on_each_pair's_order": {"agree": 9, "disagree": 0, "too_close_to_tell": 1}}, "HSE06 against r2SCAN": {"on_each_member's_sign": {"agree": 4, "disagree": 0, "too_close_to_tell": 1}, "on_each_pair's_order": {"agree": 9, "disagree": 0, "too_close_to_tell": 1}, "mean_difference": 0.0002, "mean_absolute_difference_as_percent_of_the_mean_size": 0.9, "mean_absolute_difference_in_changes_between_members_as_percent_of_their_mean_size": 1.8}, "PBEsol against r2SCAN": {"on_each_member's_sign": {"agree": 4, "disagree": 0, "too_close_to_tell": 1}, "on_each_pair's_order": {"agree": 9, "disagree": 0, "too_close_to_tell": 1}, "mean_difference": -0.0028, "mean_absolute_difference_as_percent_of_the_mean_size": 4.4, "mean_absolute_difference_in_changes_between_members_as_percent_of_their_mean_size": 6.4}}}]}